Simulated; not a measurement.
{"series": "The size of Ta on a site of Ga in crystals with a gap, at the charge 0", "what_changes": "the host", "about": "These values are gathered from the members' own records, and the series may have further members that aren't given here. A pair of members is compared in the methods that have both. The methods disagree on it if two put it in opposite orders, each by more than any stated margin, and it's otherwise too close to tell if one is within that margin. Signs are counted likewise. A percentage is null where the mean size is within the margin. Agreement between methods doesn't show that they're right.", "quantities": [{"quantity": "the relaxation volume, in Å³", "methods_and_checks": ["Plane-wave PAW DFT, from supercells' stresses, with each method on its own lattice. Against measurements, and as a share of their mean size, HSE06 missed the volumes of 12 dopants in Si, Ge, GaAs and diamond by 20% on average, the pressure shifts of 16 levels in Si, Ge, GaAs and InP by 19%, and the traceless dipoles of 6 defects in Si and diamond by 26%, with every clear sign right. Most of those levels' shifts are largely the band's own. No other host was checked, and so no oxide or nitride."], "members": [{"member": "zinc-blende GaAs", "HSE06": 7.8, "DD-r²SCAN": 8.1, "r²SCAN": 7.9}, {"member": "zinc-blende GaP", "HSE06": 7.1, "DD-r²SCAN": 7.3, "r²SCAN": 7.1}], "agreement": {"margin": 0.7, "all methods": {"on_each_member's_sign": {"agree": 2, "disagree": 0}, "on_each_pair's_order": {"agree": 0, "disagree": 0, "too_close_to_tell": 1}}, "DD-r²SCAN against HSE06": {"on_each_member's_sign": {"agree": 2, "disagree": 0}, "on_each_pair's_order": {"agree": 0, "disagree": 0, "too_close_to_tell": 1}, "mean_difference": 0.25, "mean_absolute_difference_as_percent_of_the_mean_size": 3.4, "mean_absolute_difference_in_changes_between_members_as_percent_of_their_mean_size": 14.3}, "r²SCAN against HSE06": {"on_each_member's_sign": {"agree": 2, "disagree": 0}, "on_each_pair's_order": {"agree": 0, "disagree": 0, "too_close_to_tell": 1}, "mean_difference": 0.05, "mean_absolute_difference_as_percent_of_the_mean_size": 0.7, "mean_absolute_difference_in_changes_between_members_as_percent_of_their_mean_size": 14.3}}}]}